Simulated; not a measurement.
{"material": "Pnma Ca₂Si(001) on C2/c LiTa₃O₈(110)", "family": "junctions of semiconductors and insulators", "design": {"substrate": "LiTa3O8", "film": "Ca2Si", "fit": 1}, "method": "One abrupt interface between two stoichiometric slabs in vacuum, at 0 K, with the film strained to the substrate. Indices are on the axes of each space group's standard setting. Each crystal was relaxed beforehand in r²SCAN+rVV10 in VASP. The learned potential PET-MAD ranked its faces and endings, and with D3 chose the arrangement, and but for magnetic metals and some other magnets set the film's thinning and inner displacements and each slab's far face, which DFT holds as they are. r²SCAN+rVV10 in our DFT code (PAW, 480 eV, dipole correction) relaxed up to 6 Å on each side of the interface, and the same atoms of each slab alone, for up to three pairs of endings. The values are those of the pair with the highest work of separation less the cost of its two cuts, which is the potential's less what the bare slabs gain in DFT. Band edges are those of the unstrained bulk crystals in HSE06, plus any spin–orbit shift from r²SCAN in VASP, lined up by the atoms' potentials in each slab's middle, and followed to the interface along any field there.", "check_against_measurements": {"summary": "The valence offsets were compared with published measurements on 103 pairs, whatever face was measured, and the conduction offsets on 40, many of them derived from measured gaps. They were 0.91 and 0.93 eV off (root mean square). Half of the valence offsets were within 0.38 eV, but 19 missed by over 1 eV, and the worst by 3.9 eV. Sorted afterwards, those with a face that is said to be made neutral by a partly filled plane, or with a warning of a field, did no better than predicting no change, and those with a gap of over 6 eV were about 1.2 eV off. The work and the dipole are unchecked. About a fifth of the library was added after this comparison: most of its magnets, ordered alloys and semimetals, every crystal of over 24 atoms, and those with Pr, Nd or a noble gas.", "properties": {"valence offset": {"bar": "missed, with a mean error in a change of 0.92 eV, against a bar of 0.35 and 1.76 for predicting no change", "least_change_taken_as_resolved": "0.95 eV"}, "conduction offset": {"bar": "missed, with a mean error in a change of 0.70 eV, against a bar of 0.35 and 1.42 for predicting no change", "least_change_taken_as_resolved": "0.95 eV"}}}, "warnings": ["Nothing tests how far the two crystals would react in time, or whether this interface could be grown. Other faces, endings or oxygen contents can give very different values."], "caution": "Some of these results are doubtful; see the notes after them.", "substrate": {"formula": "LiTa3O8", "space_group": "C2/c", "lattice_lengths_A": [9.385, 11.5, 5.027], "face": "(110)", "cells_in_the_ending": 1, "outer_planes_before_relaxing": "O, O at 1.3 Å, LiTaO at 1.8 Å, O at 2.1 Å (the cut goes through a plane of O₂, and leaves it partly filled, with O)", "on_the_relaxed_bare_face": "each element's outermost atom lies at a depth of 0.0 Å for O, 1.6 Å for Ta and 2.2 Å for Li", "hse06_gap_eV": 4.91, "r2scan_rvv10_gap_without_spin_orbit_coupling_eV": 3.9, "spin_orbit_coupling_included": true, "bare_ionisation_energy_eV": 9.98, "bare_electron_affinity_eV": 5.07}, "film": {"formula": "Ca2Si", "space_group": "Pnma", "lattice_lengths_A": [7.59, 4.809, 8.998], "face": "(001)", "cells_in_the_ending": 1, "outer_planes_before_relaxing": "Ca, CaSi at 0.8 Å, CaSi at 2.4 Å", "on_the_relaxed_bare_face": "each element's outermost atom lies at a depth of 0.0 Å for Ca and 0.7 Å for Si", "note": "The lattice lengths are the unstrained crystal's, and the bare levels the strained film's.", "hse06_gap_eV": 0.68, "r2scan_rvv10_gap_without_spin_orbit_coupling_eV": 0.5, "spin_orbit_coupling_included": false, "bare_ionisation_energy_eV": 2.81, "bare_electron_affinity_eV": 2.13}, "fit": "1 cell of Ca₂Si(001) on 1 of LiTa₃O₈(110), with [010] along [001], in 37.3 Å² and 102 atoms; the film is strained by +4.6% and −2.2% in the plane and −0.9% along its normal", "values": {"valence_offset_eV": 4.48, "conduction_offset_eV": 0.25, "work_of_separation_J_per_m2": 1.43, "shortest_distance_across_A": 2.24, "interface_dipole_eV": -2.69, "alignment": "staggered (type II), with the lower conduction edge in LiTa₃O₈ and the higher valence edge in Ca₂Si"}, "standard_errors": {"valence_offset_eV": 0.2, "conduction_offset_eV": 0.2, "interface_dipole_eV": 0.2}, "definitions": {"valence_offset_eV": "The film's valence edge less the substrate's.", "conduction_offset_eV": "The film's conduction edge less the substrate's.", "work_of_separation_J_per_m2": "The energy to part the interface into two relaxed slabs, with the film still strained.", "shortest_distance_across_A": "The shortest distance between an atom of the substrate and one of the film.", "interface_dipole_eV": "How far joining raises the film's levels against the substrate's, from where a common vacuum level puts them.", "standard_errors": "Rough allowances for tied endings, a field in a slab, charge in r²SCAN's bands or a semimetal's gap on the k-mesh. They aren't statistical, and leave out the method's own error."}, "search": ["the learned potential PET-MAD, with D3's dispersion, relaxed 32 placings of 2 pairs of endings, and has a work of separation of 1.80 J/m² for this one", "LiTa₃O₈ ends, before relaxing and in one cell of its face, in O, O at 1.3 Å, LiTaO at 1.8 Å, O at 2.1 Å (the cut goes through a plane of O₂, and leaves it partly filled, with O)", "Ca₂Si ends, before relaxing and in one cell of its face, in Ca, CaSi at 0.8 Å, CaSi at 2.4 Å"], "other_endings": ["in the same DFT with LiTa₃O₈ ending in Li, O at 0.6 Å, O at 1.8 Å, TaO at 2.4 Å (the cut goes through a plane of O₂, and leaves it partly filled, with O), which ranks 0.32 J/m² behind: valence offset +4.47 eV, conduction offset +0.25 eV, dipole −0.34 eV and work of separation 1.11 J/m², with a bare ionisation energy of 7.62 eV for LiTa₃O₈ and Ca–O nearest across (its joined cell's furthest atom, of Li, moved 2.14 Å; less sure, for charge in r²SCAN's own bands, a rearranged joined cell and the start of a reaction or of mixing)"], "bonding": "shortest distance across 2.24 Å (Ca–O, the film's atom first); contacts within 1.17 times their covalent radii and 0.7 Å of both atoms' shortest: Ca–O 8.0 per nm² at 2.24–2.38 Å, Si–Li 2.7 per nm² at 2.75 Å", "structure": {"cell_A": [[5.027, 0.0, 0.0], [-0.063, 7.421, 0.0], [0.0, 0.0, 60.48]], "symbols": "O O Ta Li O O O O Ta Ta O O O O Ta Ta O O O O Li Ta O O O O Ta Li O O O O Ta Ta O O O O Ta Ta O O O O Li Ta O O O O Ta Li O O O O Ta Ta O O O O Ta Ta O O O O Li Ta O O Ca Si Ca Ca Si Ca Ca Si Ca Ca Si Ca Ca Si Ca Ca Si Ca Ca Si Ca Ca Si Ca Ca Si Ca Ca Si Ca", "substrate_atoms": 72, "positions_from_the_learned_potential_A": [[1.55, 0.21, 7.83], [4.38, 1.63, 9.17], [0.99, 0.64, 9.39], [0.86, 4.19, 10.08], [1.82, 2.46, 9.82], [-0.05, 6.38, 9.92], [2.62, 0.1, 10.6], [4.01, 4.07, 10.61], [3.46, 2.24, 10.72], [3.55, 5.95, 11.07], [0.06, 1.33, 11.69], [1.81, 5.09, 11.63], [2.62, 2.25, 12.51], [4.39, 6.09, 12.71], [1.05, 1.49, 13.31], [1.06, 5.08, 13.44], [0.29, 3.4, 13.5], [1.88, 7.15, 13.53], [4.47, 0.89, 14.31], [2.64, 4.85, 14.38], [3.58, 3.03, 14.64], [3.54, 6.64, 14.68], [0.13, 5.74, 15.11], [1.83, 1.99, 15.21], [2.82, 6.89, 16.38], [4.52, 3.14, 16.48], [1.11, 2.25, 16.91], [1.07, 5.86, 16.95], [2.01, 4.03, 17.21], [0.24, 0.57, 17.28], [2.78, 1.71, 18.01], [4.34, 5.51, 18.08], [3.63, 3.79, 18.17], [3.58, 7.39, 18.2], [0.27, 2.82, 18.91], [1.96, 6.61, 18.97], [2.75, 3.77, 19.88], [4.51, 0.14, 19.95], [1.13, 2.99, 20.66], [1.09, 6.59, 20.69], [0.37, 4.86, 20.78], [1.99, 1.24, 20.85], [4.53, 2.38, 21.58], [2.7, 6.34, 21.65], [3.64, 4.52, 21.91], [3.66, 0.71, 21.95], [0.19, 7.23, 22.38], [1.89, 3.48, 22.48], [2.94, 0.96, 23.65], [4.58, 4.63, 23.75], [1.18, 3.74, 24.18], [1.13, 7.35, 24.22], [2.07, 5.52, 24.48], [0.3, 2.06, 24.55], [2.83, 3.21, 25.32], [4.44, 6.99, 25.39], [3.67, 5.3, 25.39], [3.72, 1.46, 25.42], [0.31, 4.28, 26.17], [2.14, 0.64, 26.3], [2.87, 5.24, 27.19], [4.65, 1.63, 27.23], [1.2, 4.47, 27.77], [1.29, 0.69, 27.98], [0.64, 6.32, 28.27], [2.13, 2.79, 28.14], [4.85, 3.92, 29.03], [2.85, 0.49, 29.07], [4.2, 6.66, 29.79], [3.8, 2.3, 29.22], [0.32, 1.23, 29.7], [3.07, 2.66, 30.84], [3.98, 1.28, 52.65], [1.46, 2.81, 51.97], [1.42, 5.74, 51.99], [3.96, 3.66, 50.49], [3.93, 6.63, 50.42], [1.47, 1.1, 49.6], [1.45, 4.81, 48.38], [3.97, 2.88, 47.63], [3.93, 7.27, 47.47], [1.46, 2.21, 46.07], [1.42, 6.6, 45.91], [3.95, 4.64, 45.14], [3.99, 0.92, 43.93], [1.46, 2.89, 43.17], [1.43, 5.92, 43.01], [3.96, 3.56, 41.6], [3.94, 6.59, 41.45], [1.47, 1.14, 40.69], [1.44, 4.85, 39.47], [3.97, 2.88, 38.71], [3.93, 7.27, 38.55], [1.46, 2.21, 37.15], [1.42, 6.6, 36.99], [3.97, 4.66, 36.16], [4.0, 1.01, 34.95], [1.4, 2.94, 34.3], [1.43, 5.96, 34.03], [3.89, 3.78, 32.6], [3.96, 6.72, 32.59], [1.59, 1.05, 31.71]], "relaxed_positions_A": [[1.55, 0.21, 7.83], [4.38, 1.63, 9.17], [0.99, 0.64, 9.39], [0.86, 4.19, 10.08], [1.82, 2.46, 9.82], [-0.05, 6.38, 9.92], [2.62, 0.1, 10.6], [4.01, 4.07, 10.61], [3.46, 2.24, 10.72], [3.55, 5.95, 11.07], [0.06, 1.33, 11.69], [1.81, 5.09, 11.63], [2.62, 2.25, 12.51], [4.39, 6.09, 12.71], [1.05, 1.49, 13.31], [1.06, 5.08, 13.44], [0.29, 3.4, 13.5], [1.88, 7.15, 13.53], [4.47, 0.89, 14.31], [2.64, 4.85, 14.38], [3.58, 3.03, 14.64], [3.54, 6.64, 14.68], [0.13, 5.74, 15.11], [1.83, 1.99, 15.21], [2.82, 6.89, 16.38], [4.52, 3.14, 16.48], [1.11, 2.25, 16.91], [1.07, 5.86, 16.95], [2.01, 4.03, 17.21], [0.24, 0.57, 17.28], [2.78, 1.71, 18.01], [4.34, 5.51, 18.08], [3.63, 3.79, 18.17], [3.58, 7.39, 18.2], [0.27, 2.82, 18.91], [1.96, 6.61, 18.97], [2.75, 3.77, 19.88], [4.51, 0.14, 19.95], [1.13, 2.99, 20.66], [1.09, 6.59, 20.69], [0.37, 4.86, 20.78], [1.99, 1.24, 20.85], [4.53, 2.38, 21.58], [2.7, 6.34, 21.65], [3.64, 4.52, 21.91], [3.66, 0.71, 21.95], [0.19, 7.23, 22.38], [1.89, 3.48, 22.48], [2.94, 0.96, 23.65], [4.58, 4.63, 23.75], [1.18, 3.74, 24.18], [1.13, 7.35, 24.22], [2.07, 5.52, 24.48], [0.3, 2.06, 24.55], [2.84, 3.2, 25.3], [4.43, 6.99, 25.39], [3.66, 5.28, 25.42], [3.73, 1.45, 25.47], [0.32, 4.29, 26.18], [2.12, 0.67, 26.32], [2.86, 5.22, 27.18], [4.63, 1.64, 27.24], [1.17, 4.5, 27.81], [1.27, 0.7, 28.02], [0.64, 6.33, 28.28], [2.11, 2.81, 28.18], [4.81, 3.92, 29.03], [2.83, 0.51, 29.11], [4.16, 6.72, 29.88], [3.77, 2.32, 29.26], [0.29, 1.25, 29.72], [3.06, 2.67, 30.89], [3.96, 1.28, 52.68], [1.44, 2.8, 52.0], [1.41, 5.73, 52.02], [3.95, 3.65, 50.52], [3.91, 6.63, 50.45], [1.46, 1.09, 49.62], [1.43, 4.8, 48.4], [3.95, 2.88, 47.65], [3.91, 7.26, 47.49], [1.45, 2.21, 46.09], [1.41, 6.6, 45.93], [3.93, 4.63, 45.17], [3.97, 0.92, 43.96], [1.44, 2.88, 43.19], [1.42, 5.92, 43.04], [3.95, 3.55, 41.63], [3.92, 6.59, 41.47], [1.46, 1.13, 40.71], [1.42, 4.84, 39.49], [3.95, 2.88, 38.74], [3.91, 7.26, 38.58], [1.45, 2.21, 37.17], [1.41, 6.6, 37.01], [3.95, 4.66, 36.21], [3.97, 1.01, 35.02], [1.38, 2.94, 34.31], [1.41, 5.97, 34.04], [3.88, 3.78, 32.65], [3.94, 6.75, 32.62], [1.58, 1.05, 31.72]], "largest_force_eV_per_A": 0.032}, "notes_on_the_results": {"warnings": ["LiTa₃O₈'s bare levels, and so the dipole, are those of its partly filled plane, and may be far from a real surface's. So may the line-up, where the crystals hardly bond.", "In r²SCAN's narrower gaps the two crystals' bands overlap, so charge that passes between them may make the offsets too small."]}, "run_times": ["structure search with the learned potential PET-MAD and D3 (102 atoms): 261 s on 16 vCPUs (AMD EPYC).", "r²SCAN+rVV10 potentials and edges of a bulk crystal in our DFT code, 2 runs (12 to 24 atoms): 7 to 10 s each on 16 vCPUs (AMD EPYC).", "HSE06 band edges of a bulk crystal in our DFT code (24 atoms): 12 s on 60 vCPUs (AMD EPYC).", "HSE06 band edges of a bulk crystal in our DFT code (12 atoms): 19 s on 16 vCPUs (Intel Xeon).", "r²SCAN+rVV10 relaxation of a slab in our DFT code, 5 runs (30 to 102 atoms): 25 to 385 s each on 16 vCPUs (Intel Xeon).", "r²SCAN+rVV10 single point of a slab in our DFT code, 5 runs (30 to 102 atoms): 13 to 113 s each on 16 vCPUs (AMD EPYC, Intel Xeon)."]}